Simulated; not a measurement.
{"series": "Mo clusters on hydroxylated monoclinic HfO₂(-111), with 2.3 terminal OH and 2.3 bridging OH per nm²", "what_changes": "the number of atoms", "about": "These values are gathered from the members' own records, and the series may have further members that aren't given here. A pair of members is compared in the methods that have both. The methods disagree on it if two put it in opposite orders, each by more than any stated margin, and it's otherwise too close to tell if one is within that margin. Signs are counted likewise. A percentage is null where the mean size is within the margin. Agreement between methods doesn't show that they're right.", "quantities": [{"quantity": "heaped less flat, for the whole cluster (positive if flat is lower), in eV", "methods_and_checks": ["Slab DFT in our DFT code, on the lowest flat and heaped clusters that a search with learned potentials and DFT found. Each semilocal method relaxed those, and any hybrid's or VASP's values are single points. A positive binding is a gain. One that breaks or much stretches a bond of the slab counts as reacted, and is used only where no other was found, or where most clusters react. A cluster is heaped if an atom sits on top of others, or stands over 1.2 Å above one and clearly further from the slab, so an upright one counts. Any other is called flat, and can be tilted, puckered or even three-dimensional. Either may be a saddle. This method missed our own marks against measurements. In r²SCAN+rVV10, dimers' binding on metals had a median error of 47% (0.09 eV; always guessing the measured median gives 34%), too strong in 6 of 14, with the right sign in 10 of 11 changes over 0.1 eV. Lone atoms' binding, nearly all on metals, had a median error of 26% (0.53 eV; always guessing the measured median gives 15%), too strong in 21 of 26, with the right sign in 48 of 62 changes over 0.1 eV. Whether the flat cluster of six is the lower gave the observed wetting in 50 of 59 pairs, and wrongly said 'wets' in 9 and 'does not wet' in 0, while guessing that metals alone are wetted gets 50. No nitride, silica or passivated face was among these. The search can miss a form's lowest cluster, and the slab, its mesh or a sheet's cell can be too small. A search of twice the effort from another seed, on 25 random pairs whose surface mostly stays intact, ended over 0.1 eV lower for 8 of 129 structures and as much higher for 1 (by at most 1.2 eV, or 11% of that one's binding against free atoms). It found 6 forms that the first hadn't, and missed 3. With a denser mesh (and a metal one layer thicker) or a wider sheet, the binding per atom of 12 clusters of four against free atoms moved by at most 0.09 eV (2%). Heaped less flat moved by at most 0.11 eV (10% of its mean size), but for one case whose new search missed the lowest heap, by 2.0 eV."], "members": [{"member": "2 atoms", "note": "Its own record lists doubts.", "r²SCAN+rVV10": 1.14, "rev-vdW-DF2": 1.26, "HSE06+D3(BJ)": 1.02}, {"member": "3 atoms", "note": "Its own record lists doubts.", "r²SCAN+rVV10": 0.63, "rev-vdW-DF2": 0.53}, {"member": "4 atoms", "note": "A reacted structure lies 1.4 eV lower in r²SCAN+rVV10. Its own record lists doubts.", "r²SCAN+rVV10": -0.03, "rev-vdW-DF2": -0.15, "HSE06+D3(BJ)": -0.08}, {"member": "5 atoms", "note": "Its flat form's atoms differ in height by 0.9 Å, so that form isn't a level layer. A reacted structure lies 1.5 eV lower in r²SCAN+rVV10. Its own record lists doubts.", "r²SCAN+rVV10": -1.23, "rev-vdW-DF2": -0.89}, {"member": "6 atoms", "note": "Its flat form's atoms differ in height by 0.9 Å, so that form isn't a level layer. A reacted structure lies 1.1 eV lower in r²SCAN+rVV10. Its own record lists doubts.", "r²SCAN+rVV10": -2.24, "rev-vdW-DF2": -2.22, "HSE06+D3(BJ)": -1.86}], "agreement": {"margin": 0.05, "all methods": {"on_each_member's_sign": {"agree": 4, "disagree": 0, "too_close_to_tell": 1}, "on_each_pair's_order": {"agree": 10, "disagree": 0}}, "rev-vdW-DF2 against r²SCAN+rVV10": {"on_each_member's_sign": {"agree": 4, "disagree": 0, "too_close_to_tell": 1}, "on_each_pair's_order": {"agree": 10, "disagree": 0}, "mean_difference": 0.052, "mean_absolute_difference_as_percent_of_the_mean_size": 13.3, "mean_absolute_difference_in_changes_between_members_as_percent_of_their_mean_size": 13.2}, "HSE06+D3(BJ) against r²SCAN+rVV10": {"on_each_member's_sign": {"agree": 2, "disagree": 0, "too_close_to_tell": 1}, "on_each_pair's_order": {"agree": 3, "disagree": 0}, "mean_difference": 0.07, "mean_absolute_difference_as_percent_of_the_mean_size": 16.1, "mean_absolute_difference_in_changes_between_members_as_percent_of_their_mean_size": 14.8}}}, {"quantity": "binding of the last atom, against a lone adatom, in eV", "methods_and_checks": ["Slab DFT in our DFT code, on the lowest flat and heaped clusters that a search with learned potentials and DFT found. Each semilocal method relaxed those, and any hybrid's or VASP's values are single points. A positive binding is a gain. One that breaks or much stretches a bond of the slab counts as reacted, and is used only where no other was found, or where most clusters react. A cluster is heaped if an atom sits on top of others, or stands over 1.2 Å above one and clearly further from the slab, so an upright one counts. Any other is called flat, and can be tilted, puckered or even three-dimensional. Either may be a saddle. This method missed our own marks against measurements. In r²SCAN+rVV10, dimers' binding on metals had a median error of 47% (0.09 eV; always guessing the measured median gives 34%), too strong in 6 of 14, with the right sign in 10 of 11 changes over 0.1 eV. Lone atoms' binding, nearly all on metals, had a median error of 26% (0.53 eV; always guessing the measured median gives 15%), too strong in 21 of 26, with the right sign in 48 of 62 changes over 0.1 eV. Whether the flat cluster of six is the lower gave the observed wetting in 50 of 59 pairs, and wrongly said 'wets' in 9 and 'does not wet' in 0, while guessing that metals alone are wetted gets 50. No nitride, silica or passivated face was among these. The search can miss a form's lowest cluster, and the slab, its mesh or a sheet's cell can be too small. A search of twice the effort from another seed, on 25 random pairs whose surface mostly stays intact, ended over 0.1 eV lower for 8 of 129 structures and as much higher for 1 (by at most 1.2 eV, or 11% of that one's binding against free atoms). It found 6 forms that the first hadn't, and missed 3. With a denser mesh (and a metal one layer thicker) or a wider sheet, the binding per atom of 12 clusters of four against free atoms moved by at most 0.09 eV (2%). Heaped less flat moved by at most 0.11 eV (10% of its mean size), but for one case whose new search missed the lowest heap, by 2.0 eV."], "members": [{"member": "2 atoms", "note": "Its own record lists doubts.", "r²SCAN+rVV10": 2.39, "PBEsol": 2.99, "rev-vdW-DF2": 3.14, "HSE06+D3(BJ)": 2.2}, {"member": "3 atoms", "note": "Its own record lists doubts.", "r²SCAN+rVV10": 2.43, "PBEsol": 2.74, "rev-vdW-DF2": 2.6}, {"member": "4 atoms", "note": "A reacted structure lies 1.4 eV lower in r²SCAN+rVV10. Its own record lists doubts.", "r²SCAN+rVV10": 2.79, "PBEsol": 3.58, "rev-vdW-DF2": 3.37}, {"member": "5 atoms", "note": "Its flat form's atoms differ in height by 0.9 Å, so that form isn't a level layer. A reacted structure lies 1.5 eV lower in r²SCAN+rVV10. Its own record lists doubts.", "r²SCAN+rVV10": 2.74, "PBEsol": 2.98, "rev-vdW-DF2": 2.89}, {"member": "6 atoms", "note": "Its flat form's atoms differ in height by 0.9 Å, so that form isn't a level layer. A reacted structure lies 1.1 eV lower in r²SCAN+rVV10. Its own record lists doubts.", "r²SCAN+rVV10": 3.05, "PBEsol": 3.88, "rev-vdW-DF2": 3.78}], "agreement": {"margin": 0.05, "all methods": {"on_each_member's_sign": {"agree": 5, "disagree": 0}, "on_each_pair's_order": {"agree": 7, "disagree": 1, "too_close_to_tell": 2}}, "PBEsol against r²SCAN+rVV10": {"on_each_member's_sign": {"agree": 5, "disagree": 0}, "on_each_pair's_order": {"agree": 7, "disagree": 0, "too_close_to_tell": 3}, "mean_difference": 0.554, "mean_absolute_difference_as_percent_of_the_mean_size": 20.7, "mean_absolute_difference_in_changes_between_members_as_percent_of_their_mean_size": 98.8}, "rev-vdW-DF2 against r²SCAN+rVV10": {"on_each_member's_sign": {"agree": 5, "disagree": 0}, "on_each_pair's_order": {"agree": 7, "disagree": 1, "too_close_to_tell": 2}, "mean_difference": 0.476, "mean_absolute_difference_as_percent_of_the_mean_size": 17.8, "mean_absolute_difference_in_changes_between_members_as_percent_of_their_mean_size": 104.8}}}, {"quantity": "energy per atom over the bulk metal, in eV", "methods_and_checks": ["Slab DFT in our DFT code, on the lowest flat and heaped clusters that a search with learned potentials and DFT found. Each semilocal method relaxed those, and any hybrid's or VASP's values are single points. A positive binding is a gain. One that breaks or much stretches a bond of the slab counts as reacted, and is used only where no other was found, or where most clusters react. A cluster is heaped if an atom sits on top of others, or stands over 1.2 Å above one and clearly further from the slab, so an upright one counts. Any other is called flat, and can be tilted, puckered or even three-dimensional. Either may be a saddle. This method missed our own marks against measurements. In r²SCAN+rVV10, dimers' binding on metals had a median error of 47% (0.09 eV; always guessing the measured median gives 34%), too strong in 6 of 14, with the right sign in 10 of 11 changes over 0.1 eV. Lone atoms' binding, nearly all on metals, had a median error of 26% (0.53 eV; always guessing the measured median gives 15%), too strong in 21 of 26, with the right sign in 48 of 62 changes over 0.1 eV. Whether the flat cluster of six is the lower gave the observed wetting in 50 of 59 pairs, and wrongly said 'wets' in 9 and 'does not wet' in 0, while guessing that metals alone are wetted gets 50. No nitride, silica or passivated face was among these. The search can miss a form's lowest cluster, and the slab, its mesh or a sheet's cell can be too small. A search of twice the effort from another seed, on 25 random pairs whose surface mostly stays intact, ended over 0.1 eV lower for 8 of 129 structures and as much higher for 1 (by at most 1.2 eV, or 11% of that one's binding against free atoms). It found 6 forms that the first hadn't, and missed 3. With a denser mesh (and a metal one layer thicker) or a wider sheet, the binding per atom of 12 clusters of four against free atoms moved by at most 0.09 eV (2%). Heaped less flat moved by at most 0.11 eV (10% of its mean size), but for one case whose new search missed the lowest heap, by 2.0 eV."], "members": [{"member": "2 atoms", "note": "Its own record lists doubts.", "r²SCAN+rVV10": 3.47, "PBEsol": 3.63, "rev-vdW-DF2": 3.38}, {"member": "3 atoms", "note": "Its own record lists doubts.", "r²SCAN+rVV10": 3.06, "PBEsol": 3.21, "rev-vdW-DF2": 3.03}, {"member": "4 atoms", "note": "A reacted structure lies 1.4 eV lower in r²SCAN+rVV10. Its own record lists doubts.", "r²SCAN+rVV10": 2.76, "PBEsol": 2.79, "rev-vdW-DF2": 2.67}, {"member": "5 atoms", "note": "Its flat form's atoms differ in height by 0.9 Å, so that form isn't a level layer. A reacted structure lies 1.5 eV lower in r²SCAN+rVV10. Its own record lists doubts.", "r²SCAN+rVV10": 2.6, "PBEsol": 2.66, "rev-vdW-DF2": 2.55}, {"member": "6 atoms", "note": "Its flat form's atoms differ in height by 0.9 Å, so that form isn't a level layer. A reacted structure lies 1.1 eV lower in r²SCAN+rVV10. Its own record lists doubts.", "r²SCAN+rVV10": 2.43, "PBEsol": 2.43, "rev-vdW-DF2": 2.32}], "agreement": {"margin": 0.04, "all methods": {"on_each_member's_sign": {"agree": 5, "disagree": 0}, "on_each_pair's_order": {"agree": 10, "disagree": 0}}, "PBEsol against r²SCAN+rVV10": {"on_each_member's_sign": {"agree": 5, "disagree": 0}, "on_each_pair's_order": {"agree": 10, "disagree": 0}, "mean_difference": 0.08, "mean_absolute_difference_as_percent_of_the_mean_size": 2.8, "mean_absolute_difference_in_changes_between_members_as_percent_of_their_mean_size": 17.3}, "rev-vdW-DF2 against r²SCAN+rVV10": {"on_each_member's_sign": {"agree": 5, "disagree": 0}, "on_each_pair's_order": {"agree": 10, "disagree": 0}, "mean_difference": -0.074, "mean_absolute_difference_as_percent_of_the_mean_size": 2.6, "mean_absolute_difference_in_changes_between_members_as_percent_of_their_mean_size": 7.9}}}]}